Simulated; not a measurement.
{"property": "local vibrational modes of a defect", "host": "diamond", "formula": "C", "defect": "N on a site of C paired with an interstitial H", "symbol": "N_C–H_i", "charge": "+1", "space_group_of_the_host": "Fd-3m", "series": ["Local modes of an interstitial H paired with another defect, in diamond", "Local modes of N_C–H_i in diamond, by charge", "Local modes of N_C–H_i(+1) across hosts"], "method": "Every value is calculated by DFT, and not measured, in the plane-wave PAW program VASP 6.6.1, and is in the meta-GGA r²SCAN unless it's under another method's name. The cell has 96 sites, on the lattice of r²SCAN in our DFT code, with one mean-value k-point, a cutoff of 500 eV and the PAW files C_GW_new, H_GW and N_GW_new. Its charge has a uniform background, and its forces no correction for that. Each run began with a rough one in PBEsol, from neutral atoms, whose mismatch in charge can set off a BRMIX warning there. The form and spin that it starts from were the lowest at this charge in HSE06, in a search of many sites, shapes and spins in our DFT code, on an earlier build, in which this charge is stable for some Fermi levels. That leaves out states whose carrier spreads into the host's bands. Such a search misses a lower form in about 4% of cases. r²SCAN relaxed that start, and moved each light atom (H#1 and N#2) by ±0.02 Å along three axes. The other force constants began as the perfect supercell's in r²SCAN, with guessed springs for new bonds. Those that a local mode needs were then calculated, by further moves along it, until at least 95% of it lay along calculated moves. That analysis is by our own code. To compare methods, the screened hybrid HSE06 and the GGAs PBEsol and RPBE were each set to relax the defect in that cell, and to move it there along the highest of those modes, up to three (only the highest of a degenerate set), allowing for a small change in their shape. All keep that one lattice. Each method's own would change its values. A stretch's anharmonic levels solve Schrödinger's equation on r²SCAN's curve along that mode alone. That leaves out its coupling to bends, rotation and the neighbours' own motion, which matters most for H between two atoms or in a strong hydrogen bond. There is no dispersion term, spin–orbit coupling, temperature or zero-point expansion of the lattice.", "lab_check": "For modes of H, r²SCAN passed a check against 43 measured lines, mostly stretches, in Si, Ge, III–V and II–VI compounds and oxides. Taking the anharmonic fundamental where one is given, it was 3.3% off on average and 12% at worst, and its changes between defects in one host were 15% off, with the right sign in all 61 that were over 3%. Ten of those stretches have only a harmonic value, which was 5% too high on average. With the same anharmonic shifts, HSE06 was about 4% off (mostly too high), PBEsol 6% (mostly too low) and RPBE 3%. For modes of heavier atoms, r²SCAN passed a check against 45 measured lines in semiconductors, with none in an oxide. It found no mode for one. Its harmonic values of the rest were 2.0% off on average and 9% at worst, and its changes between defects in one host were 8% off, with the right sign in 269 of the 270 that were over 3%. HSE06 was about 2% off, and PBEsol and RPBE 3 to 4% too low. Over both H and heavier atoms, 45 isotope shifts were 4.6% off. Most of the measured lines were read in abstracts, reviews and tables, and no mode in a gap of the host's bands was among them.", "known_error": "In 95 defects in oxides, nitrides and other crystals with wide gaps, a cell of about twice this size changed local modes by 0.5% on average and 2.6% at most, but for one that relaxed otherwise. A 2×2×2 k-mesh changed those of about 120 defects by 0.2% on average and 3% at most. Harder PAW files at 950 eV changed 115 defects' modes by 0.5% on average and 7% at most. Moving every atom changed three defects' by at most 0.2%. A mode near a band's edge can count as local in one cell and not in another, and one can be missed if it's weakly localised, above all in a gap, or if it lies mostly on a displaced neighbour. Under 1,000 cm⁻¹ HSE06's values, which come from its forces, are now and then rough. ", "definitions": "A local mode here lies outside the perfect crystal's phonon bands (over 1% above their top, or in a gap and 2.5% clear of them), and has at least 30% of its kinetic energy on the light atoms and their neighbours. The defect's other atoms may have modes of their own, which are given apart, and only where they were calculated and lie over 2% above the bands. The point group is that of the atoms within about 3 Å of the defect, to 0.05 Å. Modes that it makes degenerate are given as one, at their mean, since the cell's shape and its k-points can split them, and can lower the point group too. Wavenumbers are harmonic unless they're called anharmonic, and are for each element's commonest isotope. Whether a mode shows in infrared absorption or Raman scattering isn't calculated. A light atom's force constants and own wavenumbers are with every other atom held, along its three principal axes, and aren't lines of a spectrum. Its quartiles are those of the wavenumbers among which its kinetic energy along that axis is shared once all atoms move. Inside the host's bands these are rough, since they rest mostly on the perfect crystal's force constants, and are no sharp lines. A small v is a vacancy.", "structure_in_r²SCAN": {"shape": "One H lies between the sites, with 1 N at 1.08 Å and 1 C at 1.18 Å. One N lies 0.34 Å from a 4-fold site of C, with 1 H at 1.08 Å and 3 C at 1.49 to 1.50 Å. Those two atoms are 1.08 Å apart.", "point_group": "C3v", "atoms_Å": {"H#1": "0.000 0.000 0.000", "N#2": "-0.619 -0.622 -0.622", "C#3": "0.681 0.686 0.682", "C#4": "0.425 -1.375 -1.376", "C#5": "-1.375 -1.373 0.431", "C#6": "-1.375 0.432 -1.374"}, "largest_force_left_eV/Å": 0.006}, "electrons_in_r²SCAN": {"net_spin_μB": 1, "moments_in_the_atoms'_spheres_μB": {"H#1": 0.06, "N#2": 0.24, "C#3": 0.4}, "least_gap_within_one_spin_at_the_k_point_eV": 1.74, "energies_of_other_net_spins_above_it_unrelaxed_eV": {"3 μB": 4.96}}, "top_of_the_host's_phonon_bands_in_r²SCAN": "1349 cm⁻¹, from the force constants of a perfect cell of 216 sites.", "local_modes": [{"r²SCAN_wavenumber_cm⁻¹": 2599, "degeneracy": 1, "lies": "93% above the host's phonon bands", "motion": "It mainly stretches N#2–H#1.", "shares_of_its_kinetic_energy": {"H#1": 0.97}, "moves_for_a_longest_of_1": {"H#1": "0.58 0.58 0.58"}, "changes_of_bonds_with_those_moves": {"H#1–N#2": 1.03, "H#1–C#3": -1.0}, "direction_of_H#1's_move": "0° from a ⟨111⟩ direction", "isotopes_in_r²SCAN": [{"change": "D in place of H at H#1", "wavenumber_cm⁻¹": 1866, "shift_cm⁻¹": -733.0, "ratio_of_H's_to_D's": 1.393}], "anharmonic_in_r²SCAN": {"fundamental_cm⁻¹": "not given, as the stretch pulls on the neighbours too hard for one coordinate to describe it, which makes its harmonic value rough too", "change_in_N#2–H#1_in_Å_and_energy_in_eV": ["-0.295 2.173", "-0.147 0.347", "0.000 0.000", "0.147 0.258", "0.295 1.296"]}, "by_method_cm⁻¹": {"r²SCAN": 2599, "HSE06": 2660, "PBEsol": 2679, "RPBE": 2627}, "methods'_range_as_%_of_their_mean": 3.0}], "light_atoms_in_r²SCAN": [{"atom": "H#1", "neighbours_Å": {"N#2": 1.076, "C#3": 1.183}, "angle_between_them_°": 180, "principal_axes": [{"axis": "-0.58 -0.58 -0.58", "force_constant_eV/Å²": 24.5, "own_wavenumber_cm⁻¹": 2569, "quartiles_cm⁻¹": [2600, 2600, 2600]}, {"axis": "-0.72 0.02 0.69", "force_constant_eV/Å²": 4.64, "own_wavenumber_cm⁻¹": 1119, "quartiles_cm⁻¹": [1030, 1120, 1250]}, {"axis": "0.39 -0.82 0.43", "force_constant_eV/Å²": 4.6, "own_wavenumber_cm⁻¹": 1114, "quartiles_cm⁻¹": [1020, 1110, 1240]}], "harmonic_zero_point_energy_saved_by_D_meV": 86}, {"atom": "N#2", "neighbours_Å": {"H#1": 1.076, "C#4": 1.491, "C#5": 1.499, "C#6": 1.499}, "principal_axes": [{"axis": "-0.56 -0.59 -0.58", "force_constant_eV/Å²": 52.3, "own_wavenumber_cm⁻¹": 1007, "quartiles_cm⁻¹": [690, 810, 1250]}, {"axis": "-0.83 0.42 0.37", "force_constant_eV/Å²": 41.4, "own_wavenumber_cm⁻¹": 897, "quartiles_cm⁻¹": [670, 900, 1070]}, {"axis": "-0.03 -0.69 0.72", "force_constant_eV/Å²": 39.8, "own_wavenumber_cm⁻¹": 879, "quartiles_cm⁻¹": [670, 910, 1050]}]}], "bonds_by_method_Å": {"H#1–N#2": {"r²SCAN": 1.076, "HSE06": 1.071, "PBEsol": 1.096, "RPBE": 1.089}}, "host_crystal": {"primitive_cell_Å": ["0.0000 1.7799 -1.7799", "-1.7799 -1.7799 0.0000", "0.0000 1.7799 1.7799"], "supercell_matrices": {"96 sites": [[2, 4, 4], [0, 4, 1], [-2, 0, 3]]}}, "run_times": ["r²SCAN relaxation, force constants and local modes, in VASP, in the small cell (97 atoms): 2,164 s on 16 vCPUs (Intel Xeon).", "HSE06 relaxation and displacements, in VASP, in the small cell (97 atoms): 739 s on 32 vCPUs (AMD EPYC).", "PBEsol relaxation and displacements, in VASP, in the small cell (97 atoms): 172 s on 16 vCPUs (Intel Xeon).", "RPBE relaxation and displacements, in VASP, in the small cell (97 atoms): 413 s on 16 vCPUs (Intel Xeon).", "r²SCAN single point at another spin, in VASP, in the small cell (97 atoms): 110 s on 16 vCPUs (Intel Xeon)."]}